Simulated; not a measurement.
{"property": "nucleation of a metal on a surface: a small cluster, flat against heaped", "metal": "Ru", "atoms": 6, "substrate": "graphene", "series": ["Ru clusters on graphene, by the number of atoms", "Clusters of 6 atoms on graphene, by the metal", "Clusters of 6 Ru atoms, by the substrate"], "slab": "It's one free-standing layer. Its cell has 50 atoms.", "method": "Plane-wave PAW DFT, with a dipole correction, a 4×4 k-mesh and 0.05 eV of Gaussian smearing, from which the energies are extrapolated to none. r²SCAN+rVV10 (cutoff 450 eV) chose the structures. PBEsol (420 eV) and rev-vdW-DF2 (420 eV) relaxed those again wherever they give a value, with no wider search. Each of these has its own lattice constant. In the DFT code each final energy had a search for lower electronic states with collinear spins, which doesn't try every magnetic order. There is no spin–orbit, zero-point or thermal term, and no vibrations were calculated. The free atom is in each method's lowest state, which needn't be the real atom's.", "search": "The learned potentials PET-MAD-S v1.6.0 and PET-OMat-S v1.0.0 (with D3) and a third one relaxed 490 random, grown and altered starts, and any that split or came within 4.3 Å of its periodic image was dropped. r²SCAN+rVV10 at 450 eV on a 2×2 k-mesh shifted off Γ began to relax 21 of their low structures, and went on with 8, of which 3 had the full settings. A potential also chose some of the relaxations' steps, but every structure here ends on DFT's own forces (at most 0.06 eV/Å, or 0.08 in the other relaxed methods).", "definitions": "A cluster is heaped if an atom sits on top of others, or stands over 1.2 Å above one and clearly further from the slab, so an upright one counts. Any other is called flat, and can be tilted, puckered or even three-dimensional. Either may be a saddle. One under which a bond of the slab has parted counts apart, as reacted. Reactions, alloying and defects weren't searched for. But for their difference, the energies are of the lower of flat and heaped, and a positive binding is a gain.", "known_errors": "This method missed our own marks against measurements. In r²SCAN+rVV10, dimers' binding on metals had a median error of 47% (0.09 eV; always guessing the measured median gives 34%), too strong in 6 of 14, with the right sign in 10 of 11 changes over 0.1 eV. Lone atoms' binding, nearly all on metals, had a median error of 26% (0.53 eV; always guessing the measured median gives 15%), too strong in 21 of 26, with the right sign in 48 of 62 changes over 0.1 eV. Whether the flat cluster of six is the lower gave the observed wetting in 50 of 59 pairs, and wrongly said 'wets' in 9 and 'does not wet' in 0, while guessing that metals alone are wetted gets 50. No nitride, silica or passivated face was among these. A search of twice the effort from another seed, on 25 random pairs of this sort, ended over 0.1 eV lower for 8 of 129 structures and as much higher for 1 (by at most 1.2 eV, or 11% of that one's binding against free atoms). It found 6 forms that the first hadn't, and missed 3. With a denser mesh (and a metal one layer thicker) or a wider sheet, the binding per atom of 12 clusters of four against free atoms moved by at most 0.09 eV (2%). Heaped less flat moved by at most 0.11 eV (10% of its mean size), but for one case whose new search missed the lowest heap, by 2.0 eV.", "doubts": ["Some of these results are doubtful; see the notes after them."], "energies_eV": {"heaped less flat, for the whole cluster (positive if flat is lower)": {"r²SCAN+rVV10": -2.89, "PBEsol": -2.13, "rev-vdW-DF2": -2.17}, "binding per atom, against lone adatoms": {"r²SCAN+rVV10": 2.23, "PBEsol": 2.3, "rev-vdW-DF2": 2.32}, "binding of the last atom, against a lone adatom": {"r²SCAN+rVV10": 3.37, "PBEsol": 3.0, "rev-vdW-DF2": 2.98}, "energy per atom over the bulk metal": {"r²SCAN+rVV10": 3.04, "PBEsol": 3.14, "rev-vdW-DF2": 3.01}, "binding per atom, against free atoms": {"r²SCAN+rVV10": 3.63, "PBEsol": 4.63, "rev-vdW-DF2": 4.15}, "binding against two clusters, of 4 and 2 atoms": {"r²SCAN+rVV10": 4.8, "PBEsol": 5.1, "rev-vdW-DF2": 4.78}, "binding against two clusters, of 3 and 3 atoms": {"r²SCAN+rVV10": 5.44, "PBEsol": 4.85, "rev-vdW-DF2": 4.79}}, "agreement_on_the_sign": {"heaped less flat, for the whole cluster (positive if flat is lower)": "all 3 methods agree", "binding per atom, against lone adatoms": "all 3 methods agree"}, "structures_in_r²SCAN+rVV10": {"surface_cell_ang": [[12.27, 0.0], [6.14, 10.63]], "flat": {"shape": "planar", "raised_atoms": 0, "distances_between_neighbours_ang": [2.3, 2.34, 2.39, 2.4, 2.41, 2.41, 2.53, 2.53], "each_atom's_nearest_in_the_slab_ang": ["C 2.12, C 2.25", "C 2.10, C 2.14", "C 2.10, C 2.38", "C 2.18", "C 2.14", "C 2.13, C 2.38"], "heights_over_the_clean_slab's_highest_atom_but_H_ang": [2.16, 2.06, 2.16, 2.53, 2.26, 2.19], "largest_move_of_a_slab_atom_but_H_ang": 0.37, "bader_charge_e": 1.13, "atoms'_Hirshfeld_moments_muB": [0.7, 0.5, 0.7, 1.4, 1.5, 1.1], "moment_of_the_cell_muB": 6.0, "work_function_eV": 4.18, "binding_within_the_cluster_lifted_off_and_frozen_eV": 16.0, "binding_of_that_frozen_cluster_to_the_slab_eV": 2.9, "distance_to_its_periodic_image_ang": 7.6, "atoms_from_its_middle_ang": ["Ru 1.65 -0.91 -0.06", "Ru -0.86 -0.59 -0.17", "Ru -0.30 1.87 -0.07", "Ru 1.95 1.35 0.30", "Ru -2.57 1.06 0.03", "Ru 0.13 -2.78 -0.04"], "nearest_slab_atoms_ang": ["C -0.19 -0.09 -2.09", "C -0.18 1.37 -2.10", "C 1.08 -0.79 -2.10", "C -0.18 -2.92 -2.14", "C -1.42 -0.80 -2.22", "C -2.64 1.35 -2.09", "C 2.29 1.36 -1.86", "C 2.32 -0.09 -2.05", "C 1.08 -2.23 -2.15", "C -1.40 2.09 -2.17", "C 1.05 2.09 -2.06", "C -2.66 -0.08 -2.18", "C -0.17 -4.35 -2.16", "C -1.43 -2.22 -2.29", "C -3.88 2.07 -2.16", "C 3.54 -0.79 -2.22", "C 3.53 2.07 -1.99", "C -1.40 3.50 -2.32", "C 1.06 3.49 -2.23", "C 2.31 -2.92 -2.33", "C -3.88 -0.79 -2.28", "C 3.52 -2.20 -2.37", "C -0.17 4.20 -2.37", "C 1.06 -5.04 -2.23", "C -5.09 1.35 -2.17"]}, "heaped": {"shape": "three-dimensional", "raised_atoms": 3, "distances_between_neighbours_ang": [2.42, 2.45, 2.45, 2.46, 2.46, 2.48, 2.49, 2.49, 2.49, 2.49, 2.49, 2.49], "each_atom's_nearest_in_the_slab_ang": ["C 4.18", "C 2.26, C 2.37", "C 4.36", "C 2.25, C 2.37", "C 2.23, C 2.23, C 2.48, C 2.50", "C 4.20"], "heights_over_the_clean_slab's_highest_atom_but_H_ang": [3.91, 2.06, 4.18, 2.05, 1.81, 3.93], "largest_move_of_a_slab_atom_but_H_ang": 0.26, "bader_charge_e": 0.77, "atoms'_Hirshfeld_moments_muB": [2.1, 0.3, 2.1, 0.3, 0.1, 2.1], "moment_of_the_cell_muB": 7.2, "work_function_eV": 3.63, "binding_within_the_cluster_lifted_off_and_frozen_eV": 18.86, "binding_of_that_frozen_cluster_to_the_slab_eV": 2.93, "distance_to_its_periodic_image_ang": 9.5, "atoms_from_its_middle_ang": ["Ru -1.49 -0.09 0.92", "Ru 1.47 0.11 -0.93", "Ru 0.64 1.12 1.19", "Ru -0.64 1.31 -0.94", "Ru -0.64 -1.12 -1.18", "Ru 0.66 -1.33 0.94"], "nearest_slab_atoms_ang": ["C -1.00 -0.36 -3.24", "C 0.24 -1.07 -3.24", "C -0.99 1.08 -3.15", "C 1.48 -0.35 -3.14", "C 1.48 1.07 -3.09", "C 0.24 1.79 -3.09", "C -2.23 -1.07 -3.08", "C 0.24 -2.49 -3.08", "C -2.22 1.78 -3.01", "C 2.70 -1.07 -3.01", "C -2.22 -2.49 -3.01", "C -0.99 -3.20 -3.01", "C 0.24 3.21 -2.99", "C 2.71 1.78 -2.99", "C -2.22 3.20 -2.96", "C 3.93 -0.35 -2.96", "C -0.99 3.91 -2.97", "C 3.93 1.07 -2.96"]}}, "lone_adatom": {"binding_against_the_free_atom_eV": {"r²SCAN+rVV10": 1.4, "PBEsol": 2.33, "rev-vdW-DF2": 1.83}, "in_r²SCAN+rVV10": {"each_atom's_nearest_in_the_slab_ang": ["C 2.25, C 2.25, C 2.25, C 2.25, C 2.25, C 2.25"], "heights_over_the_clean_slab's_highest_atom_but_H_ang": [1.74], "largest_move_of_a_slab_atom_but_H_ang": 0.02, "bader_charge_e": 0.46, "atoms'_Hirshfeld_moments_muB": [1.7], "moment_of_the_cell_muB": 2.0, "work_function_eV": 3.71}}, "free_atom's_unpaired_electrons": {"r²SCAN+rVV10": 4.0, "PBEsol": 4.0, "rev-vdW-DF2": 4.0}, "bulk_metal_cohesive_energy_eV": {"r²SCAN+rVV10": 6.67, "PBEsol": 7.77, "rev-vdW-DF2": 7.16}, "clean_slab_in_r²SCAN+rVV10": {"work_function_eV": 4.27}, "other_runs": "Those of the lone adatom, the clean slab and the other references are in this pair's record of two atoms, and each smaller cluster's in its own.", "notes_on_the_results": {"doubts": ["The program questioned the state or energy of the flat cluster of 5 in PBEsol (unconfirmed_state) and the flat cluster of 5 in rev-vdW-DF2 (unconfirmed_state)."]}, "run_times": ["relaxations with a learned potential, and not DFT, 5 runs (56 atoms): 1 to 22 s each on one shared H100.", "search for a cluster's structures on the learned potential PET-MAD-S v1.6.0 (56 atoms): 441 s on 8 vCPUs (AMD EPYC).", "search for a cluster's structures on the learned potential PET-OMat-S v1.0.0 (56 atoms): 315 s on 8 vCPUs (AMD EPYC).", "r²SCAN+rVV10 points of a first look at a cluster, in the DFT code, 9 runs (56 atoms): 136 to 328 s each on 8 vCPUs (AMD EPYC).", "r²SCAN+rVV10 points of a first look at a cluster (first steps chosen on PET-MAD-S v1.6.0, corrected to them), in the DFT code, 5 runs (56 atoms): 203 to 294 s each on 8 vCPUs (AMD EPYC).", "r²SCAN+rVV10 points of a first look at a cluster (first steps chosen on PET-OMat-S v1.0.0, corrected to them), in the DFT code, 7 runs (56 atoms): 122 to 257 s each on 8 vCPUs (AMD EPYC).", "r²SCAN+rVV10 points that relax a cluster (first steps chosen on PET-MAD-S v1.6.0, corrected to them), in the DFT code, 2 runs (56 atoms): 90 to 96 s each on 8 vCPUs (AMD EPYC).", "r²SCAN+rVV10 points that relax a cluster (first steps chosen on PET-OMat-S v1.0.0, corrected to them), in the DFT code, 4 runs (56 atoms): 54 to 181 s each on 8 vCPUs (AMD EPYC).", "r²SCAN+rVV10 points that relax a cluster, in the DFT code, 2 runs (56 atoms): 72 to 114 s each on 8 vCPUs (AMD EPYC).", "r²SCAN+rVV10 points that relax a cluster, with the search for lower states (first steps chosen on PET-MAD-S v1.6.0, corrected to them), in the DFT code (56 atoms): 380 s on 16 vCPUs (AMD EPYC).", "r²SCAN+rVV10 points that relax a cluster, with the search for lower states (first steps chosen on PET-OMat-S v1.0.0, corrected to them), in the DFT code, 2 runs (56 atoms): 302 to 651 s each on 16 vCPUs (AMD EPYC).", "PBEsol points that relax a cluster, with the search for lower states (first steps chosen on PET-OMat-S v1.0.0, corrected to them), in the DFT code, 2 runs (56 atoms): 196 to 226 s each on 16 vCPUs (AMD EPYC).", "rev-vdW-DF2 points that relax a cluster, with the search for lower states (first steps chosen on PET-OMat-S v1.0.0, corrected to them), in the DFT code, 2 runs (56 atoms): 230 to 240 s each on 16 vCPUs (AMD EPYC).", "r²SCAN+rVV10 single points of a cluster lifted off its slab, with the search for lower states, in the DFT code, 2 runs (6 atoms): 308 to 647 s each on 8 vCPUs (AMD EPYC)."]}